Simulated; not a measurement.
{"property": "the binding of an adsorbed atom to a step, and its effect on the step's energy", "crystal": "hcp Ru", "terrace": "(0001)", "step": "the A step (close-packed, with a square microfacet)", "guest": "O", "series": ["Adsorbed atoms at the A step (close-packed, with a square microfacet) on Ru(0001), by the guest", "O adsorbed at steps, by the surface and its step"], "method": "Plane-wave PAW DFT in VASP 6.6.1, in r²SCAN+rVV10, PBEsol and RPBE, with the datasets O and Ru (made for PBE), a cutoff of 400 eV and 0.3 eV of first-order Methfessel–Paxton smearing, from which the energies are extrapolated to none. In rVV10, b is 11.95. PBEsol relaxed the atoms, keeping their symmetry, until no force passed 0.019 eV/Å, with rough real-space projectors and 5 k-points in the whole zone. Each method's energy is a single point on that structure, stretched to the method's own bulk lattice, on 9 k-points in PBEsol and as dense a mesh in the others. The runs have no spin. There is no spin–orbit, zero-point or thermal term. No reconstruction was tried, though some real faces and edges have one. The slab is a (01-19) vicinal face of 138 atoms, about 5 layers thick with its lowest 69 atoms held, whose terraces are 10.5 Å wide on average, between A and B steps in turn. It has one guest in each 8.1 Å along the steps. All sites share that cell and k-mesh, and the single points have a dipole correction.", "definitions": "The guest was relaxed from 4 hollow, bridge and top sites in the terrace's middle, and from 7 at the step: the hollows beside its edge or its foot, which is the lower terrace's first bare row, and the edge's bridges and tops. Of those starts, 2 were stopped after at most 15 steps, while still moving and over 0.5 eV above the lowest at the same place. Starts that ended alike are listed once, and one that slid to a repeat of a terrace's site nearer to a step is left out, though it can lie lower. Up to three sites at each place, within 0.15 eV of its lowest, then had each method's single point. No vibrations were calculated, so some sites may be saddles. Sites under the surface, at kinks or in place of a host's atom weren't tried, and may lie lower. The binding is the lowest energy in the terrace's middle less the lowest at the step, so a positive one means that the guest gathers at steps. The ratio of occupancies is the Boltzmann factor of that alone, for dilute guests in equilibrium. The change in the step's energy is for moving one guest from the terraces to each 8.1 Å of step. Distances are PBEsol's, with the edge and the terrace's plane taken at the unrelaxed sites, and neighbours' coordinates are along the step, across it towards the lower terrace, and up from the terrace. A change in the work function is from the clean slab's, is converged only to about 0.04 eV, and is left out where a run's density hadn't settled enough for that.", "known_errors": "This method missed our check against 30 observations of whether a guest gathers at steps, which asked it to beat always guessing steps. The sign of r²SCAN+rVV10's binding was right in 27 of the 29 that it was run on, and PBEsol's and RPBE's in 28 of 30, exactly as many as by that guess. Every wrong sign was that of a binding within about 0.06 eV of zero, and r²SCAN+rVV10's for Fe in Pt compared unlike magnetic states. The test is weak: only two of the observed guests stay on terraces, several were seen as rows and not as single atoms, and it doesn't test the binding's size. Those counts are for our usual k-mesh. On a denser one, r²SCAN+rVV10's binding of S on Cu(100) goes from just under zero to 0.02 eV, which makes that sign wrong too. The cell's size is the largest numerical error that we found. In PBEsol tests of guests on Cu, Mo and Ru, terraces about 1.5 times as wide moved the binding by 0.01 to 0.12 eV, which is 5 to 40% of those over 0.1 eV. From five to seven layers, that of Cu in Mo ranged from 0.30 to 0.35 eV. From five to eight, that of In in Cu fell from 0.13 to 0.09 eV, though on a denser k-mesh only from 0.11 to 0.10. Denser meshes moved four guests' bindings by at most 0.02 eV (17%), but that of S on a thinner slab of Cu(100) from 0.03 to 0.06 eV. For 40 guests on Cu and Ag that we chose for their sensitivity to the mesh, one 1.4 times as dense each way as our usual one moved the bindings by a median of 0.03 eV and by at most 0.05 eV, and those over 0.1 eV by 4 to 30%. On Al, a mesh 1.7 times as dense each way as our usual one moved them by up to 0.05 eV, which took that of Ag from 0.25 to 0.20 eV (20%). Relaxing in each method moved those of In and O on Cu, which have no spin, by under 0.01 eV (5%). In r²SCAN+rVV10 it lowered that of Mo in Cu, whose moment differs between methods, by 0.03 eV (19%). Randomly moved starts found no lower site in four cases.", "binding_to_the_step_eV": {"r²SCAN+rVV10": 0.04, "PBEsol": 0.03, "RPBE": 0.03}, "agreement": "Its sign is too close to tell in at least one method, which is within 0.05 eV of zero.", "lowest_at_the_step": {"r²SCAN+rVV10": "site 3", "PBEsol": "site 3", "RPBE": "site 3"}, "check_of_the_k_mesh": "On the relaxations' mesh, which is about 1.5 times as coarse each way, PBEsol's binding changes by -13 meV (46%), and its energies relative to the terrace by up to 13 meV. The values' own mesh usually errs by much less.", "log10_of_the_ratio_of_the_best_step_site's_occupancy_to_the_best_terrace_site's": {"25 °C": {"r²SCAN+rVV10": 0.7, "PBEsol": 0.5, "RPBE": 0.5}, "200 °C": {"r²SCAN+rVV10": 0.4, "PBEsol": 0.3, "RPBE": 0.3}, "400 °C": {"r²SCAN+rVV10": 0.3, "PBEsol": 0.2, "RPBE": 0.2}}, "change_in_the_step's_energy_at_this_coverage_meV_per_ang": {"r²SCAN+rVV10": -5, "PBEsol": -3, "RPBE": -4}, "clean_A_and_B_steps_mean_energy_from_thicker_slabs_meV_per_ang": {"r²SCAN+rVV10": 229, "PBEsol": 230, "RPBE": 187}, "sites": [{"site": 1, "place": "on the terrace, in an hcp hollow", "nearest_atoms": "3 Ru of the terrace at 1.98 Å", "above_the_terrace's_plane_ang": 1.12, "energy_relative_to_the_lowest_on_the_terrace_eV": {"r²SCAN+rVV10": 0.0, "PBEsol": 0.0, "RPBE": 0.0}, "neighbours_from_the_guest_ang": ["Ru 0.00 -1.65 -1.09", "Ru 1.41 0.82 -1.12", "Ru -1.41 0.82 -1.12", "Ru 0.00 -0.01 -3.25"]}, {"site": 2, "place": "on the terrace, in an fcc hollow", "nearest_atoms": "3 Ru of the terrace at 2.01 to 2.04 Å", "above_the_terrace's_plane_ang": 1.34, "energy_above_this_place's_lowest_in_the_relaxations_eV": {"PBEsol": 0.45}}, {"site": 3, "place": "at the step, in an hcp hollow", "nearest_atoms": "2 Ru of the edge at 1.97 Å and 1 Ru of the terrace at 2.00 Å", "beyond_the_edge_ang": -0.7, "above_the_edge_ang": 1.03, "energy_relative_to_the_lowest_on_the_terrace_eV": {"r²SCAN+rVV10": -0.04, "PBEsol": -0.03, "RPBE": -0.03}, "neighbours_from_the_guest_ang": ["Ru 1.44 0.72 -1.14", "Ru -1.44 0.72 -1.14", "Ru 0.00 -1.70 -1.05", "Ru 0.00 -0.08 -3.17"]}, {"site": 4, "place": "at the step", "nearest_atoms": "2 Ru of the edge at 1.90 Å", "beyond_the_edge_ang": 0.52, "above_the_edge_ang": 1.21, "energy_above_this_place's_lowest_in_the_relaxations_eV": {"PBEsol": 0.18}}, {"site": 5, "place": "at the step, in an hcp hollow", "nearest_atoms": "1 Ru of the terrace at 1.97 Å and 2 Ru of the foot at 2.00 Å", "beyond_the_edge_ang": 2.43, "above_the_edge_ang": -0.94, "energy_above_this_place's_lowest_in_the_relaxations_eV": {"PBEsol": 0.29}}, {"site": 6, "place": "at the step, in an fcc hollow", "nearest_atoms": "1 Ru of the edge at 2.01 Å and 2 Ru of the terrace at 2.05 Å", "beyond_the_edge_ang": -1.52, "above_the_edge_ang": 1.33, "energy_above_this_place's_lowest_in_the_relaxations_eV": {"PBEsol": 0.53}}, {"site": 7, "place": "at the step, in an fcc hollow", "nearest_atoms": "2 Ru of the terrace at 2.01 Å and 1 Ru of the foot at 2.03 Å", "beyond_the_edge_ang": 3.21, "above_the_edge_ang": -0.75, "energy_above_this_place's_lowest_in_the_relaxations_eV": {"PBEsol": 0.58}}, {"site": 8, "place": "at the step", "nearest_atoms": "1 Ru of the edge at 1.70 Å", "beyond_the_edge_ang": 0.85, "above_the_edge_ang": 1.43, "energy_above_this_place's_lowest_in_the_relaxations_eV": {"PBEsol": 0.81}}], "clean_slab_in_PBEsol": {"work_function_eV": 4.86, "atom_of_the_terrace": {"neighbours_within_3.1_ang": 9, "filled_d_states'_centre_relative_to_the_Fermi_level_eV": -2.71}, "atom_of_the_foot": {"neighbours_within_3.1_ang": 10, "filled_d_states'_centre_relative_to_the_Fermi_level_eV": -2.84}, "atom_of_the_edge": {"neighbours_within_3.1_ang": 7, "filled_d_states'_centre_relative_to_the_Fermi_level_eV": -2.55}}, "bulk_lattices_ang": {"r²SCAN+rVV10": {"a": 2.701, "c": 4.253}, "PBEsol": {"a": 2.687, "c": 4.235}, "RPBE": {"a": 2.728, "c": 4.299}}, "run_times": ["r²SCAN+rVV10 fit of a bulk lattice, in VASP (2 atoms): 517 s on 16 vCPUs (AMD EPYC).", "PBEsol fit of a bulk lattice, in VASP (2 atoms): 189 s on 16 vCPUs (AMD EPYC).", "RPBE fit of a bulk lattice, in VASP (2 atoms): 158 s on 16 vCPUs (AMD EPYC).", "PBEsol relaxation of a slab, in VASP, 17 runs (46 to 139 atoms): 730 to 6,488 s each on 32 vCPUs (AMD EPYC, Intel Xeon).", "PBEsol relaxation of a slab, in VASP, which ended unfinished, 3 runs (139 atoms): 3,679 to 6,169 s each on 32 vCPUs (AMD EPYC, Intel Xeon).", "PBEsol single point of a slab, in VASP, 5 runs (138 to 139 atoms): 2,370 to 4,052 s each on 32 vCPUs (AMD EPYC).", "r²SCAN+rVV10 single point of a slab, in VASP, 3 runs (139 atoms): 3,194 to 4,388 s each on 32 vCPUs (AMD EPYC, Intel Xeon).", "RPBE single point of a slab, in VASP, 3 runs (139 atoms): 2,251 to 3,099 s each on 32 vCPUs (AMD EPYC, Intel Xeon)."]}